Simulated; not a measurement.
{"formula": "Ba3CaPt2O9", "space_group": "C2/c", "property": "Bader charges", "method": {"name": "r²SCAN, with Bader's analysis of the density", "program": "our DFT code", "known_error": "In our tests on over 100 crystals, our DFT code's and VASP's mean charges of an element differed by 0.01 e in the median, and by about 0.3 e at most, in perchlorates, where our DFT code's match a calculation with all the electrons."}, "notes": ["Sites are numbered by element in the order of the structure's list, and are given only where an element's atoms differ by 0.05 e or more.", "A Bader charge is not an oxidation state: in a salt it's usually smaller, and in an alloy it also counts how the atoms share the space.", "Our own script averages the atoms' charges, and gives any maximum of the density on a bond between two like atoms of a non-metal or metalloid to those atoms.", "Electrons between the atoms, as in an electride, count as an atom's unless the density has a maximum there.", "The values leave out spin–orbit coupling.", "The remaining notes are on the crystal's structure and ground state.", "Without a U, r²SCAN can turn an insulating oxide or halide with moments into a metal.", "r²SCAN can give a metal moments that are too large, or that the real one lacks, and can choose the wrong order."], "caution": "The crystal's structure or ground state is in some doubt; see the notes after the results.", "structure": {"cell": {"a": 5.921, "b": 10.213, "c": 14.856, "beta": 92.29}, "sites": [["Ba", "4e", 0, 0.0054, 0.25], ["Ba", "8f", 0.008, 0.332, 0.586], ["Ca", "4a", 0, 0, 0], ["Pt", "8f", 0.0169, 0.3353, 0.1591], ["O", "4e", 0, 0.4849, 0.25], ["O", "8f", 0.0303, 0.1782, 0.0864], ["O", "8f", 0.2027, 0.412, 0.4252], ["O", "8f", 0.2223, 0.2612, 0.2606], ["O", "8f", 0.2345, 0.0874, 0.9027]], "relaxed_in": "r²SCAN", "starting_structure": "a guess, made by putting other elements into another crystal's structure, and relaxing or resizing it with learned potentials"}, "values": {"mean_charges_e": {"Ba": 1.62, "Ca": 1.56, "Pt": 1.73, "O": -1.1}, "charges_of_unlike_sites_e": {"O1": -1.03, "O2": -1.13, "O3": -1.12, "O4": -1.03, "O5": -1.13}, "mean_basin_volumes_Å3": {"Ba": 23.5, "Ca": 10.5, "Pt": 11.5, "O": 13.4}}, "ground_state": {"method": "r²SCAN", "program": "our DFT code", "energy_above_hull_meV_per_atom": 3, "magnetic_order": "ferromagnetic"}, "notes_on_the_results": {"notes": ["The remaining notes are on the crystal's structure and ground state.", "The moments vanish in a run with spin–orbit coupling, so the magnetic order that is given may exist only without it."]}, "run_times": {"this_property": ["Our DFT code, r²SCAN single point with Bader charges (30 atoms, 240 k-points, spin-polarised): 2.8 min on 16 vCPUs (AMD EPYC)."]}}